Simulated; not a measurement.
{"reaction": "Ru(CO)4 + CH3CH2I → Ru(C2H5)I(CO)4", "what": "Oxidative addition in the gas: the metal inserts into the C–I bond of CH3CH2I.", "about": "One reaction of two uncharged molecules in the gas. The first is a precursor for atomic layer or chemical vapour deposition, a fragment of one or the product of its earlier exchanges, and the other a co-reactant, etchant, by-product or radical that it may meet. Such reactions run where doses overlap, and are only analogues of those on a surface. The reaction was listed by rule, so the same pair may react faster in another way, and its molecules may never have been made. Each is taken as a monomer, though some, such as BH3 and many of Al's, dimerise. Formulas show which atoms are joined, and no multiple bonds.", "method": {"program": "PySCF 2.15.1, in Gaussian basis sets with density fitting. Elements beyond Kr have scalar-relativistic core potentials, and lighter ones no relativity.", "search": "The learned potential OrbMol-v2 searched each molecule's shapes, conformers and spins. It sought the path from random guesses with the bonds half made, and by drawing the free molecules together, and followed each saddle down on both sides. Isomers of one complex are taken to interconvert freely.", "structures": "The lowest few forms of each molecule and the lowest path's saddles were relaxed in ωB97X-D3(BJ), in def2-TZVP with def2-SVP on C and H. So were that path's intermediates, and the reactants' complex and the deepest one where the potential binds them by over 34 kJ/mol, in one whole spin. That functional also gave the harmonic vibrations (by finite differences), the dipoles, the Mayer bond orders and the Hirshfeld charges, whose free atoms are spherical, spin-restricted Hartree–Fock ones.", "energies": "Single points on those structures in def2-TZVPD, with no counterpoise correction. ωB97M-V is the main method, and each molecule has the spin that is lowest in it. Open shells are unrestricted, and so is a singlet saddle, pair's complex or molecule with a partly filled d shell, where ωB97X-D3(BJ) finds that lower. Those states were tested for stability only in that functional, from which the others start. The d⁰ molecules of Cr, Ru and Os were tested too, unless a doubt says otherwise, but are taken as open shells only where all four functionals prefer that by 8 kJ/mol or more, since exact exchange favours it. Other singlet molecules are restricted and untested. r²SCAN has no exact exchange, and usually puts barriers too low. Spin–orbit coupling is left out, but for the levels of free O, OH and halogen atoms, which are from separate first-order PBE0 runs in our DFT code.", "thermal_terms": "Ideal gases at 1 bar, of rigid rotors with unscaled harmonic vibrations, each in one conformer. The entropy of modes under about 100 cm⁻¹ is damped by Grimme's formula. All the methods share these terms.", "rates": "Transition-state theory from the free reactants over each saddle, with Eckart's tunnelling. That is in series with their meeting, as hard spheres 5 Å across, and with the products' parting, by detailed balance with such a meeting (or for a single product, with its falling apart at kT/h). They're forward rates, in the limit of high pressure, with any complex in a steady state. An error of 10 kJ/mol changes one eightfold at 300 °C. The shared entropies' error can be tenfold too, and isn't in the spread."}, "known_errors": ["Against measurements on small molecules, ωB97M-V missed three of our five marks. Its reaction enthalpies are off by 7 kJ/mol on average (8%) in 27 cases with no transition metal, which passed, and by 20 (24%) in 14 with one, which missed. Its 16 rates of abstraction are off threefold on average, which passed. Its 12 other rates are off twentyfold, and their changes between like cases by 106%, which missed. The worst are its only two of transition metals: Ti(NMe2)4 with NH3 is ten million times too slow, for no known reason, and Fe(CO)4 with H2, which changes spin, 20,000 times too fast. Its 20 activation energies are off by 7 kJ/mol (42%), which missed. In that order CCSD(T), which lacks that Ti case, is off by 6%, 16%, elevenfold, eightfold and 21%. Four more cases have no calculated rate. Nearly all the rates are of silanes and germanes, and none is of Mo, W, Ru, Rh or Ir, nor of an exchange between centres, a silylation, an addition to an oxo or a transfer of O.", "In 47 random cases with a rate, most of them small, a separate search from other random starts gave one over ten times higher in 1 (2%), by 300,000 times, and over ten times lower in 2.", "DFT refines only the potential's lowest saddle for a stage, unless that fails. "], "molecules": {"Ru(CO)4": {"spin": "singlet", "charges_e": ["Ru +0.13"], "dipole_D": 1.3, "symmetry_number": 2}, "CH3CH2I": {"spin": "singlet", "reacting_bonds": ["C–I 2.13 Å, order 1.03"], "charges_e": ["C -0.08"], "dipole_D": 1.91, "symmetry_number": 1}, "Ru(C2H5)I(CO)4": {"spin": "singlet", "reacting_bonds": ["Ru–C 2.18 Å, order 0.83", "Ru–I 2.69 Å, order 0.86"], "charges_e": ["Ru +0.27"], "dipole_D": 3.76, "symmetry_number": 1}}, "the_parted_bond_in_the_product": "C–I 3.35 Å, order 0.00", "reaction_enthalpy_at_298_K_kJ_mol": {"ωB97M-V": -165.1, "PW6B95-D3(BJ)": -140.0, "PBE0-D3(BJ)": -144.8, "r²SCAN-D4": -145.1, "range": "25.1 kJ/mol, 17% of their mean size", "signs": "agree"}, "of_which_zero_point_kJ_mol": 6.5, "reaction_entropy_at_298_K_J_mol_K": -177.6, "ωB97M-V_reaction_free_energy_at_1_bar_kJ_mol": {"100 °C": -98.2, "200 °C": -79.8, "300 °C": -61.5, "400 °C": -43.3}, "paths": [{"whole_spin": "singlet", "tries": 128, "path": "The lowest found. A lower one may exist.", "stages": [{"saddle_between": "the reactants' complex and the product, by descents in DFT", "imaginary_mode_cm-1": "531i", "enthalpy_over_the_free_reactants_at_298_K_kJ_mol": {"ωB97M-V": 59.5, "PW6B95-D3(BJ)": 51.8, "PBE0-D3(BJ)": 47.6, "r²SCAN-D4": 39.6, "range": "19.9 kJ/mol, 40% of their mean size", "signs": "agree"}, "of_which_zero_point_kJ_mol": 0.7, "entropy_at_298_K_J_mol_K": -177.5, "parting": ["C–I 2.54 Å, order 0.60"], "forming": ["Ru–C 2.79 Å, order 0.28", "Ru–I 2.75 Å, order 0.64"], "charge_on_the_first_reactants_atoms_e": -0.02, "structure_Å": "Ru 0.00 0.00 0.00; C -0.23 -0.89 1.70; O -0.40 -1.55 2.62; C 1.91 -0.36 -0.01; O 3.04 -0.51 -0.01; C -0.26 -1.17 -1.48; O -0.44 -1.96 -2.29; C -1.86 0.57 -0.04; O -2.93 0.95 -0.06; C 1.76 1.77 -2.39; H 1.87 0.69 -2.58; H 2.61 2.10 -1.77; H 1.84 2.30 -3.35; C 0.44 2.11 -1.77; H -0.41 1.56 -2.17; H 0.22 3.18 -1.78; I 0.68 2.57 0.71"}], "lowest_complexes_found": [{"what": "the reactants' complex", "enthalpy_over_the_free_reactants_at_298_K_kJ_mol": {"ωB97M-V": -74.2, "PW6B95-D3(BJ)": -67.1, "PBE0-D3(BJ)": -78.7, "r²SCAN-D4": -74.2, "range": "11.6 kJ/mol, 16% of their mean size", "signs": "agree"}, "entropy_at_298_K_J_mol_K": -166.2, "parting": ["C–I 2.14 Å, order 0.99"], "forming": ["Ru–C 3.80 Å, order 0.00", "Ru–I 2.68 Å, order 0.66"], "charge_on_the_first_reactants_atoms_e": -0.18}]}], "rates": {"°C": [100, 200, 300, 400], "log10_rate_constant_cm3_per_molecule_and_s": {"ωB97M-V": [-24.0, -22.2, -21.0, -20.1], "PW6B95-D3(BJ)": [-23.0, -21.4, -20.3, -19.5], "PBE0-D3(BJ)": [-22.4, -20.9, -19.9, -19.2], "r²SCAN-D4": [-21.3, -20.0, -19.2, -18.6], "range": [2.7, 2.2, 1.8, 1.5]}, "ωB97M-V_log10_chance_per_collision": [-14.4, -12.6, -11.5, -10.6], "ωB97M-V_limited_at_300_°C_by": "a saddle", "ωB97M-V_tunnelling_factor_at_the_highest_saddle": [1.2, 1.1, 1.1, 1.1]}, "doubts": ["A single product has to lose its energy in collisions, so at a reactor's low pressure the rate can be far lower, or the product may fall apart in another way.", "Only side-on paths were sought, and none by attack on the carbon's back or by radicals."], "run_times": ["search over shapes, conformers and spins, with the learned potential OrbMol-v2, 3 runs (8 to 17 atoms): 19 to 167 s each on 4 vCPUs (AMD EPYC).", "ωB97X-D3(BJ) relaxations and vibrations, and single points in four functionals, in PySCF (9 atoms): 677 s on 8 vCPUs (AMD EPYC).", "ωB97X-D3(BJ) relaxations and vibrations, and single points in four functionals, in PySCF (8 atoms): 100 s on 4 vCPUs (AMD EPYC).", "ωB97X-D3(BJ) relaxations and vibrations, and single points in four functionals, in PySCF (17 atoms): 3,562 s on 16 vCPUs (Intel Xeon).", "search for a reaction's path, with the learned potential OrbMol-v2, 2 runs (17 atoms): 535 to 582 s each on 16 vCPUs (AMD EPYC).", "ωB97X-D3(BJ) saddle search and vibrations, and single points in four functionals, in PySCF (17 atoms): 5,313 s on 16 vCPUs (AMD EPYC).", "ωB97X-D3(BJ) relaxation of a complex, its vibrations, and single points in four functionals, in PySCF (17 atoms): 2,564 s on 16 vCPUs (AMD EPYC)."]}